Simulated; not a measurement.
{"film": "amorphous Ga–Zn oxide (Ga:Zn = 2:1)", "defect": "one H in an oxygen vacancy", "series": "Single H atoms in oxygen vacancies in amorphous Ga–Zn oxide (Ga:Zn = 2:1), from site to site", "method": "Plane-wave PAW DFT in our DFT code, at the one k-point (¼, ¼, ¼) and at the film's own fixed lattice. r²SCAN found the structures, with the middle of a smooth cutoff at 330 eV in the searches and then at 540 eV. HSE06, DD-PBE0 and HISS are single points at those structures, at 510 eV. DD-PBE0 has 1/ε∞ = 0.313 of exact exchange, by the film's calculated ε∞, and HISS is a double range-separated hybrid. An even number of electrons was relaxed without spin, and then tested for a lower magnetic state in r²SCAN, but in the hybrids only at saddles with a narrow gap. \"HSE06, relaxed\" is no single point, but has each structure converged again in HSE06. At each charge DFT relaxed starting structures about the site, and for a full shell that stayed there a learned potential proposed more. The lowest form at the site was taken, which needn't be the lowest in the cell. Where hops were searched, it then settled, step by step, into any lower minimum that it reaches with its electrons kept, either over less than 0.2 eV or, if that minimum is no hop away, by a way no higher than its lowest hop. Values are for the settled form unless they say otherwise. Only forms with the H on metal were searched, and a hydroxyl beside trapped electrons may lie lower. Further electrons count as the defect's if a metal within 4.2 Å of the H has a good share of them, so their trap may be a new bond beside it. Some starts at −1 moved metals or an O by 1 to 3 Å to make room for one, and how fast such a form arises is unknown. The learned potential followed up only the first round of those starts, and only where that gave a new or lower form. A hop moves an O or H by over 1.5 Å to another site, or changes what an H is bonded to. It keeps any trapped electrons at every minimum and saddle on its way, and in r²SCAN has a barrier back of at least 0.15 eV. Its barrier is r²SCAN's highest saddle over the start, with no zero-point energy or correction for images. Where it has several, those within 0.1 eV of that one were tested too, and some lower ones, as where its prefactor is large. Its rate adds the waiting time over any of them that lengthens the wait by a quarter or more in some method. An untested one may still be the slowest. A rate is along that one way, and counts no time in any minimum but the start. A hop's end may fall further. A single hop may be undone, so these aren't the activation energies of diffusion. Climbing-image nudged elastic bands (NEBs) ran towards the likeliest neighbouring minima. A saddle was sought at each hump, and any that converged was relaxed down both sides, until saddles, or NEBs with no hump, joined the two ends, or a few rounds had run. The lowest hops found are given, with each sort of end in turn. Rates are from harmonic transition-state theory with quantum modes and no thermal expansion, times Skodje and Truhlar's tunnelling factor for a parabolic barrier. A prefactor is one saddle's rate divided by exp(−barrier/kT), so it includes the zero-point energy, which the barrier leaves out. Every method's rate has r²SCAN's prefactor, in which any other mode within 15 cm⁻¹ of zero counts as 15. The modes are the whole cell's, at the lower cutoff. Structures and charges are r²SCAN's. In, Ga and Zn count as bonded to O within 2.65, 2.35 and 2.5 Å, and to H within 2.45, 2.2 and 2.25. A bond to O is broken or made if it passes that by 0.15 Å on both sides. Coordinates are in Å from the O, the vacant site, the H or the middle of two H.", "film's_making": "The film is modelled by 8 cubic, periodic and stoichiometric cells of 168 atoms, with no surface and no hydrogen of their own. A learned potential cooled each from a melt, at 10 K/ps from 1,900 to 700 K, at no pressure. r²SCAN relaxed the cells to zero pressure, though a cube keeps a shear stress of about 1 GPa, and aged them: it put a vacancy (neutral, and +2) or a proton at each O, or a hydride beside each metal atom, relaxed, undid that and relaxed again, and kept any form that was over 0.04 eV lower with no O–O or metal–metal bond. A wider search can still find lower ones. A sputtered or ALD film isn't made so, and its structure may differ.", "known_errors": "At 34 sites r²SCAN's search was repeated with twice the effort and another seed. Of their 50 lowest barriers, 37 stayed within 0.05 eV. The rest moved by a median of 24%, and three several-fold, mostly as the defect began in another form. At the full cutoff and with opposite finite differences, 12 hops' r²SCAN prefactors moved by 0.08 of a decade (root mean square; 20%), but the harmonic approximation itself wasn't tested. Converged again in cells eight times as large, in r²SCAN at the lower cutoff, 61 barriers moved by 0.10 eV (root mean square; 12% of their mean), and most where the defect rearranges the film widely. Nine more had saddles whose filled level lay over r²SCAN's conduction edge or within 0.3 eV of it, and at least four of those ionised. Even with their electrons kept at the defect, the nine fell by 25% on average (17% in HSE06 at those structures), and two by over 75%. At the same structures, 31 r²SCAN barriers differed in VASP by 0.05 eV (root mean square; 6%). Against the RPA at the same structures, 36 barriers of defects with H were on average 12% lower in r²SCAN, and 7 to 8% in HSE06 and DD-PBE0, while HISS's scattered by 12%. For 24 of bare vacancies, the root mean square difference was 5% in HSE06 and DD-PBE0, 10% in r²SCAN and 14% in HISS.", "lab_check": "We found no measured barrier or rate that is known to be this defect's, so these values are unchecked. Models of films' anneals and transistors' drift that were built on like calculations have missed their tests against measurements.", "cell": {"atoms": "Ga48 Zn24 O96", "side_Å": 12.9, "film's_density_g/cm³": 5.08}, "site": "cell 7, site 136 (Ga2Zn), an O that was chosen at random, apart from its cell's others", "charges": [{"charge": "+1", "start": {"vacant_O_site_in_the_perfect_film": {"its_metals_(and_how_many_O_each_has)": "Ga at 1.80 Å (4 O), Ga at 1.84 Å (4 O), Zn at 2.13 Å (5 O)", "Bader_charge_e": -1.31, "electron's_potential_energy_over_the_mean_at_O_eV": 0.36}, "hydrogen_is": "H on metal", "hydrogen": [{"nearest_O_Å": 2.59, "its_metals": "Ga at 1.59 Å (3 O), Ga at 1.99 Å (4 O)", "Bader_charge_e": -0.42}]}, "search": "36 relaxations at neighbouring places, 25 NEBs and 31 saddles", "hops": [{"hop": "from H on metal to a hydroxyl", "saddles_on_the_way": 1, "H_moves_Å": [2.28], "film's_change": {"furthest_move": "Ga by 0.61 Å", "move_over_0.5_Å": "1 Ga", "bonds_broken": "1 Ga–O"}, "saddle": {"its_unstable_mode_moves_most": "H", "hydrogen": [{"nearest_O_Å": 1.424, "next_O_Å": 2.47, "between_those_O_Å": 2.76, "nearest_O's_metals": "Ga at 1.87 Å (4 O), Zn at 2.00 Å (4 O), Zn at 2.14 Å (5 O)", "its_metals": "Ga at 1.83 Å (3 O)", "Bader_charge_e": 0.03}], "atoms_within_3.5_Å_of_the_moving_H_xyz": "H 0.00 0.00 0.00; O -0.42 1.36 0.12; Ga 0.68 -1.61 0.54; Ga 0.51 -0.45 -2.19; Zn -1.70 0.37 1.52; O 1.67 0.83 -1.61; O -2.58 -0.68 0.12; Ga 0.57 2.16 1.48; O 2.47 -0.76 0.91; O -0.09 0.88 2.63; Ga 2.70 0.81 -0.12; O -1.30 -0.12 -2.65; Zn -0.93 2.61 -1.36; Ga -2.74 0.17 -1.49; O 0.28 -2.30 2.28; O 2.33 2.16 1.12; O 0.61 -3.34 -0.38", "imaginary_wavenumber_cm⁻¹": 1211}, "end": {"hydrogen_is": "a hydroxyl", "hydrogen": [{"nearest_O_Å": 0.995, "next_O_Å": 1.63, "between_those_O_Å": 2.63, "nearest_O's_metals": "Ga at 1.89 Å (4 O), Zn at 2.18 Å (5 O), Zn at 2.25 Å (5 O)", "Bader_charge_e": 0.61}], "trapped_electrons": {"in_a_bond_whose_level_is_mixed_with_r²SCAN's_highest_valence_state,_or_lies_under_it": "Ga with 3 O (and gains 0.69 e), Ga with 3 O (and gains 0.50 e)", "closest_of_those_metals": "Ga–Ga at 2.44 Å, against 2.97 in the perfect film"}}, "end_over_the_start_eV": {"r²SCAN": -0.47, "HSE06": -0.54, "DD-PBE0": -0.49, "HISS": -0.43, "HSE06, relaxed": -0.53}, "barrier_eV": {"r²SCAN": 0.81, "HSE06": 0.85, "DD-PBE0": 0.93, "HISS": 1.08, "HSE06, relaxed": 0.85}, "barrier's_range_across_methods": {"eV": 0.27, "percent_of_their_mean": 30}, "zero-point_change_eV": -0.09, "rates": {"100 °C": {"prefactor_THz": 290.0, "log10_of_the_rate_per_second": {"r²SCAN": 3.5, "HSE06": 3.0, "DD-PBE0": 1.9, "HISS": -0.1, "HSE06, relaxed": 2.9}, "range_in_decades": 3.7, "H's_rate_over_D's": 3.8}, "250 °C": {"prefactor_THz": 87.0, "log10_of_the_rate_per_second": {"r²SCAN": 6.2, "HSE06": 5.8, "DD-PBE0": 5.0, "HISS": 3.5, "HSE06, relaxed": 5.7}, "range_in_decades": 2.6, "H's_rate_over_D's": 2.2}, "400 °C": {"prefactor_THz": 54.0, "log10_of_the_rate_per_second": {"r²SCAN": 7.7, "HSE06": 7.4, "DD-PBE0": 6.8, "HISS": 5.6, "HSE06, relaxed": 7.4}, "range_in_decades": 2.0, "H's_rate_over_D's": 1.8}}}, {"hop": "from H on metal to a hydroxyl", "saddles_on_the_way": 2, "H_moves_Å": [2.04], "film's_change": {"furthest_move": "Ga by 0.97 Å", "move_over_0.5_Å": "2 Ga and 2 O", "bonds_broken": "2 Ga–O", "bonds_made": "1 Ga–O"}, "saddle": {"its_unstable_mode_moves_most": "H", "hydrogen": [{"nearest_O_Å": 1.528, "its_metals": "Ga at 1.83 Å (3 O), Ga at 1.93 Å (3 O)", "Bader_charge_e": -0.11}], "atoms_within_3.5_Å_of_the_moving_H_xyz": "H 0.00 0.00 0.00; O -0.07 -1.49 -0.35; Ga 0.44 1.04 1.44; Ga 0.14 1.36 -1.36; O 0.76 0.12 -2.54; O 0.01 -0.25 2.69; Ga 0.46 -1.62 -2.13; O 2.29 1.44 1.33; Ga 0.40 -2.94 0.69; O -2.80 1.31 0.29; O 1.44 2.64 -1.31; O -1.43 1.87 -2.31; O -2.54 -1.50 1.84", "imaginary_wavenumber_cm⁻¹": 1080}, "end": {"hydrogen_is": "a hydroxyl", "hydrogen": [{"nearest_O_Å": 0.972, "next_O_Å": 2.69, "between_those_O_Å": 3.37, "nearest_O's_metals": "Ga at 1.90 Å (4 O), Ga at 1.95 Å (4 O)", "Bader_charge_e": 0.57}], "trapped_electrons": {"in_a_bond_whose_level_is_mixed_with_r²SCAN's_highest_valence_state,_or_lies_under_it": "Ga with 3 O (and gains 0.73 e), Ga with 3 O (and gains 0.48 e)", "closest_of_those_metals": "Ga–Ga at 2.55 Å, against 2.97 in the perfect film"}}, "end_over_the_start_eV": {"r²SCAN": 0.01, "HSE06": -0.04, "DD-PBE0": 0.0, "HISS": 0.07, "HSE06, relaxed": -0.04}, "barrier_eV": {"r²SCAN": 1.12, "HSE06": 1.17, "DD-PBE0": 1.26, "HISS": 1.39, "HSE06, relaxed": 1.18}, "barrier's_range_across_methods": {"eV": 0.27, "percent_of_their_mean": 22}, "zero-point_change_eV": -0.1, "rates": {"100 °C": {"prefactor_THz": 550.0, "log10_of_the_rate_per_second": {"r²SCAN": -0.4, "HSE06": -1.1, "DD-PBE0": -2.3, "HISS": -4.1, "HSE06, relaxed": -1.1}, "range_in_decades": 3.7, "H's_rate_over_D's": 3.1}, "250 °C": {"prefactor_THz": 210.0, "log10_of_the_rate_per_second": {"r²SCAN": 3.5, "HSE06": 3.0, "DD-PBE0": 2.2, "HISS": 0.9, "HSE06, relaxed": 3.0}, "range_in_decades": 2.6, "H's_rate_over_D's": 2.1}, "400 °C": {"prefactor_THz": 140.0, "log10_of_the_rate_per_second": {"r²SCAN": 5.8, "HSE06": 5.4, "DD-PBE0": 4.7, "HISS": 3.7, "HSE06, relaxed": 5.3}, "range_in_decades": 2.1, "H's_rate_over_D's": 1.8}}}, {"hop": "H moves among the metals", "saddles_on_the_way": 3, "H_moves_Å": [3.46], "film's_change": {"furthest_move": "Ga by 0.76 Å", "move_over_0.5_Å": "1 Ga"}, "saddle": {"its_unstable_mode_moves_most": "H", "hydrogen": [{"nearest_O_Å": 2.433, "its_metals": "Ga at 1.57 Å (4 O)", "Bader_charge_e": -0.37}], "atoms_within_3.5_Å_of_the_moving_H_xyz": "H 0.00 0.00 0.00; Ga -0.96 -0.01 1.24; O 0.05 1.72 1.72; O -2.25 -1.12 0.05; Ga -1.64 -1.31 -1.72; O -1.31 0.33 -2.38; O -0.47 -1.87 2.04; Zn 1.52 -1.57 1.95; O 2.92 -0.87 0.85; Ga 0.27 3.12 0.53; Ga -1.86 1.91 -1.80; O 1.41 -2.94 0.07; O -0.74 3.05 -0.98; Ga -1.79 -2.66 1.00; O -0.26 -2.24 -2.52; O -2.01 0.11 2.84", "imaginary_wavenumber_cm⁻¹": 63}, "end": {"hydrogen_is": "H on metal", "hydrogen": [{"nearest_O_Å": 2.497, "its_metals": "Ga at 1.59 Å (3 O), Zn at 1.84 Å (5 O)", "Bader_charge_e": -0.41}]}, "end_over_the_start_eV": {"r²SCAN": 1.28, "HSE06": 1.27, "DD-PBE0": 1.28, "HISS": 1.35, "HSE06, relaxed": 1.27}, "barrier_eV": {"r²SCAN": 1.44, "HSE06": 1.41, "DD-PBE0": 1.41, "HISS": 1.45, "HSE06, relaxed": 1.42}, "barrier's_range_across_methods": {"eV": 0.04, "percent_of_their_mean": 3}, "zero-point_change_eV": 0.01, "rates": {"100 °C": {"prefactor_THz": 2.5, "log10_of_the_rate_per_second": {"r²SCAN": -7.1, "HSE06": -6.7, "DD-PBE0": -6.6, "HISS": -7.2, "HSE06, relaxed": -6.8}, "range_in_decades": 0.6, "H's_rate_over_D's": 1.1}, "250 °C": {"prefactor_THz": 2.8, "log10_of_the_rate_per_second": {"r²SCAN": -1.5, "HSE06": -1.2, "DD-PBE0": -1.1, "HISS": -1.5, "HSE06, relaxed": -1.2}, "range_in_decades": 0.4, "H's_rate_over_D's": 1.1}, "400 °C": {"prefactor_THz": 2.9, "log10_of_the_rate_per_second": {"r²SCAN": 1.7, "HSE06": 1.9, "DD-PBE0": 1.9, "HISS": 1.6, "HSE06, relaxed": 1.8}, "range_in_decades": 0.3, "H's_rate_over_D's": 1.1}}}]}], "note_on_the_runs": "A run of rough relaxations has up to four, with the time of all and the steps of the longest.", "run_times": ["rough r²SCAN relaxations of a search, in our DFT code, 9 runs (168 atoms): 524 to 1,016 s each on 4 vCPUs (AMD EPYC, Intel Xeon).", "rough r²SCAN bands, with their saddles and descents, in our DFT code, 25 runs (168 atoms): 211 to 3,400 s each on 4 vCPUs (AMD EPYC, Intel Xeon).", "r²SCAN saddle search and single point, in our DFT code, 3 runs (168 atoms): 203 to 520 s each on 8 vCPUs (AMD EPYC, Intel Xeon).", "single points in HSE06, DD-PBE0, HISS, with the search for lower states, in our DFT code, 6 runs (168 atoms): 37 to 47 s each on one H100.", "HSE06 saddle search and single point, in our DFT code, 3 runs (168 atoms): 28 to 31 s each on one H100.", "r²SCAN relaxation and single point, in our DFT code, 3 runs (168 atoms): 136 to 441 s each on 8 vCPUs (AMD EPYC, Intel Xeon).", "HSE06 relaxation and single point, in our DFT code, 3 runs (168 atoms): 21 to 30 s each on one H100.", "the whole cell's rough r²SCAN force constants, by finite differences, in our DFT code, 4 runs (168 atoms): 158 to 189 s each on one H100."]}